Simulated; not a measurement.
{"reaction": "TiBr4 + CH3CH2OH → Ti(CH3CH2O)Br3 + HBr", "what": "Protolysis in the gas: the CH3CH2O of CH3CH2OH takes the place of Br on Ti, and that leaves with its H.", "about": "One reaction of two uncharged molecules in the gas. The first is a precursor for atomic layer or chemical vapour deposition, a fragment of one or the product of its earlier exchanges, and the other a co-reactant, etchant, by-product or radical that it may meet. Such reactions run where doses overlap, and are only analogues of those on a surface. The reaction was listed by rule, so the same pair may react faster in another way, and its molecules may never have been made. Each is taken as a monomer, though some, such as BH3 and many of Al's, dimerise. Formulas show which atoms are joined, and no multiple bonds.", "method": {"program": "PySCF 2.15.1, in Gaussian basis sets with density fitting. Elements beyond Kr have scalar-relativistic core potentials, and lighter ones no relativity.", "search": "The learned potential OrbMol-v2 searched each molecule's shapes, conformers and spins. It sought the path from random guesses with the bonds half made, and by drawing the free molecules together, and followed each saddle down on both sides. Isomers of one complex are taken to interconvert freely.", "structures": "The lowest few forms of each molecule and the lowest path's saddles were relaxed in ωB97X-D3(BJ), in def2-TZVP with def2-SVP on C and H. So were that path's intermediates, and the reactants' complex and the deepest one where the potential binds them by over 34 kJ/mol, in one whole spin. That functional also gave the harmonic vibrations (by finite differences), the dipoles, the Mayer bond orders and the Hirshfeld charges, whose free atoms are spherical, spin-restricted Hartree–Fock ones.", "energies": "Single points on those structures in def2-TZVPD, with no counterpoise correction. ωB97M-V is the main method, and each molecule has the spin that is lowest in it. Open shells are unrestricted, and so is a singlet saddle, pair's complex or molecule with a partly filled d shell, where ωB97X-D3(BJ) finds that lower. Those states were tested for stability only in that functional, from which the others start. The d⁰ molecules of Cr, Ru and Os were tested too, unless a doubt says otherwise, but are taken as open shells only where all four functionals prefer that by 8 kJ/mol or more, since exact exchange favours it. Other singlet molecules are restricted and untested. r²SCAN has no exact exchange, and usually puts barriers too low. Spin–orbit coupling is left out, but for the levels of free O, OH and halogen atoms, which are from separate first-order PBE0 runs in our DFT code.", "CCSD(T)": "On restricted Hartree–Fock orbitals with a frozen core, in def2-TZVPP, plus MP2's change on going to def2-QZVPP. It isn't extrapolated to a complete basis. Transition metals' outer s and p shells, and the d shells of Ga to Br and In to I, are correlated in these valence bases with no counterpoise correction, which overbinds their saddles and complexes (by up to 26 kJ/mol, or 39%, in a few tests in MP2).", "thermal_terms": "Ideal gases at 1 bar, of rigid rotors with unscaled harmonic vibrations, each in one conformer. The entropy of modes under about 100 cm⁻¹ is damped by Grimme's formula. All the methods share these terms.", "rates": "Transition-state theory from the free reactants over each saddle, with Eckart's tunnelling. That is in series with their meeting, as hard spheres 5 Å across, and with the products' parting, by detailed balance with such a meeting (or for a single product, with its falling apart at kT/h). They're forward rates, in the limit of high pressure, with any complex in a steady state. An error of 10 kJ/mol changes one eightfold at 300 °C. The shared entropies' error can be tenfold too, and isn't in the spread."}, "known_errors": ["Against measurements on small molecules, ωB97M-V missed three of our five marks. Its reaction enthalpies are off by 7 kJ/mol on average (8%) in 27 cases with no transition metal, which passed, and by 20 (24%) in 14 with one, which missed. Its 16 rates of abstraction are off threefold on average, which passed. Its 12 other rates are off twentyfold, and their changes between like cases by 106%, which missed. The worst are its only two of transition metals: Ti(NMe2)4 with NH3 is ten million times too slow, for no known reason, and Fe(CO)4 with H2, which changes spin, 20,000 times too fast. Its 20 activation energies are off by 7 kJ/mol (42%), which missed. In that order CCSD(T), which lacks that Ti case, is off by 6%, 16%, elevenfold, eightfold and 21%. Four more cases have no calculated rate. Nearly all the rates are of silanes and germanes, and none is of Mo, W, Ru, Rh or Ir, nor of an exchange between centres, a silylation, an addition to an oxo or a transfer of O.", "In 47 random cases with a rate, most of them small, a separate search from other random starts gave one over ten times higher in 1 (2%), by 300,000 times, and over ten times lower in 2.", "DFT refines only the potential's lowest saddle for a stage, unless that fails. "], "molecules": {"TiBr4": {"spin": "singlet", "reacting_bonds": ["Ti–Br 2.30 Å, order 1.24"], "dipole_D": 0.0, "symmetry_number": 12}, "CH3CH2OH": {"spin": "singlet", "reacting_bonds": ["H–O 0.96 Å, order 0.98"], "dipole_D": 1.66, "symmetry_number": 1}, "Ti(CH3CH2O)Br3": {"spin": "singlet", "reacting_bonds": ["Ti–O 1.71 Å, order 1.20"], "dipole_D": 4.11, "symmetry_number": 1}, "HBr": {"spin": "singlet", "reacting_bonds": ["H–Br 1.42 Å, order 0.99"], "dipole_D": 0.95, "symmetry_number": 1}}, "reaction_enthalpy_at_298_K_kJ_mol": {"ωB97M-V": -29.0, "PW6B95-D3(BJ)": -19.7, "PBE0-D3(BJ)": -19.9, "r²SCAN-D4": -22.0, "CCSD(T)": -21.5, "range": "9.3 kJ/mol, 41% of their mean size", "signs": "agree"}, "of_which_zero_point_kJ_mol": -11.3, "reaction_entropy_at_298_K_J_mol_K": 1.2, "ωB97M-V_reaction_free_energy_at_1_bar_kJ_mol": {"100 °C": -28.9, "200 °C": -28.4, "300 °C": -27.9, "400 °C": -27.4}, "paths": [{"whole_spin": "singlet", "tries": 264, "path": "The lowest found. A lower one may exist.", "stages": [{"saddle_between": "the reactants' complex and the products' complex, by descents in DFT", "imaginary_mode_cm-1": "826i", "enthalpy_over_the_free_reactants_at_298_K_kJ_mol": {"ωB97M-V": 14.6, "PW6B95-D3(BJ)": 16.8, "PBE0-D3(BJ)": 9.3, "r²SCAN-D4": 4.9, "range": "11.9 kJ/mol, 104% of their mean size", "signs": "agree"}, "of_which_zero_point_kJ_mol": -11.6, "entropy_at_298_K_J_mol_K": -157.3, "parting": ["Ti–Br 2.89 Å, order 0.45", "H–O 1.32 Å, order 0.27"], "forming": ["Ti–O 1.86 Å, order 0.81", "H–Br 1.59 Å, order 0.64"], "charge_on_the_first_reactants_atoms_e": -0.1, "structure_Å": "Ti 0.00 0.00 0.00; Br 1.86 0.88 -1.06; Br -1.49 -1.09 -1.39; Br 1.41 -2.51 0.22; Br -1.18 1.95 0.50; C 1.64 0.94 3.07; H 1.62 1.73 2.31; H 1.75 1.42 4.06; H 2.51 0.30 2.90; C 0.35 0.14 3.04; H 0.34 -0.65 3.81; H -0.54 0.78 3.17; O 0.20 -0.53 1.77; H 0.86 -1.61 1.42"}], "lowest_complexes_found": [{"what": "the reactants' complex", "enthalpy_over_the_free_reactants_at_298_K_kJ_mol": {"ωB97M-V": -50.3, "PW6B95-D3(BJ)": -48.4, "PBE0-D3(BJ)": -47.2, "r²SCAN-D4": -46.4, "range": "3.9 kJ/mol, 8% of their mean size", "signs": "agree"}, "entropy_at_298_K_J_mol_K": -146.9, "parting": ["Ti–Br 2.37 Å, order 1.07", "H–O 0.97 Å, order 0.93"], "forming": ["Ti–O 2.20 Å, order 0.33", "H–Br 2.63 Å, order 0.03"], "charge_on_the_first_reactants_atoms_e": -0.21}]}], "rates": {"°C": [100, 200, 300, 400], "log10_rate_constant_cm3_per_molecule_and_s": {"ωB97M-V": [-16.6, -16.1, -15.7, -15.5], "PW6B95-D3(BJ)": [-16.9, -16.3, -15.9, -15.6], "PBE0-D3(BJ)": [-15.8, -15.5, -15.3, -15.1], "r²SCAN-D4": [-15.2, -15.0, -14.9, -14.7], "range": [1.7, 1.3, 1.0, 0.9]}, "ωB97M-V_log10_chance_per_collision": [-7.1, -6.7, -6.4, -6.1], "ωB97M-V_limited_at_300_°C_by": "a saddle", "ωB97M-V_tunnelling_factor_at_the_highest_saddle": [1.6, 1.3, 1.2, 1.2]}, "run_times": ["search over shapes, conformers and spins, with the learned potential OrbMol-v2, 4 runs (2 to 12 atoms): 14 to 43 s each on 4 vCPUs (AMD EPYC, Intel Xeon).", "ωB97X-D3(BJ) relaxations and vibrations, and single points in four functionals, in PySCF, 2 runs (5 to 12 atoms): 581 to 1,290 s each on 8 vCPUs (AMD EPYC).", "ωB97X-D3(BJ) relaxations and vibrations, and single points in four functionals, in PySCF, 2 runs (2 to 9 atoms): 10 to 112 s each on 4 vCPUs (AMD EPYC, Intel Xeon).", "search for a reaction's path, with the learned potential OrbMol-v2, 2 runs (14 atoms): 415 to 585 s each on 16 vCPUs (AMD EPYC).", "ωB97X-D3(BJ) saddle search and vibrations, and single points in four functionals, in PySCF (14 atoms): 4,883 s on 16 vCPUs (AMD EPYC).", "ωB97X-D3(BJ) relaxation of a complex, its vibrations, and single points in four functionals, in PySCF (14 atoms): 1,530 s on 16 vCPUs (AMD EPYC).", "CCSD(T) in a triple-zeta basis, and MP2 in that and a quadruple-zeta one, in PySCF (5 atoms): 996 s on 16 vCPUs (AMD EPYC).", "CCSD(T) in a triple-zeta basis, and MP2 in that and a quadruple-zeta one, in PySCF, 2 runs (2 to 9 atoms): 6 to 73 s each on 4 vCPUs (AMD EPYC, Intel Xeon).", "CCSD(T) in a triple-zeta basis, and MP2 in that and a quadruple-zeta one, in PySCF (12 atoms): 4,248 s on 32 vCPUs (AMD EPYC)."]}